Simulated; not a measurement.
{"series": "Local modes of Mg_Si–H_i(0) across hosts", "what_changes": "the host", "about": "These values are gathered from the members' own records, and the series may have further members that aren't given here. A pair of members is compared in the methods that have both. The methods disagree on it if two put it in opposite orders, each by more than any stated margin, and it's otherwise too close to tell if one is within that margin. Signs are counted likewise. A percentage is null where the mean size is within the margin. Agreement between methods doesn't show that they're right.", "quantities": [{"quantity": "the harmonic wavenumber of the highest local vibrational mode of the defect's light atoms and their neighbours, in cm⁻¹", "methods_and_checks": ["Plane-wave PAW DFT in VASP, by finite displacements, in cells of 64 to 224 sites. Each method relaxes the defect itself, on one fixed lattice. A mode counts as local only outside the host's phonon bands, so a defect with none may still vibrate faster than one whose mode lies in a gap between them. Another method's value is for the mode that is highest in r²SCAN, though it may not be that method's own highest. It's r²SCAN's value times their ratio, which may be from a smaller cell or fewer k-points. A small v is a vacancy. For modes of H, r²SCAN passed a check against 43 measured lines, mostly stretches, in Si, Ge, III–V and II–VI compounds and oxides. Taking the anharmonic fundamental where one is given, it was 3.3% off on average and 12% at worst, and its changes between defects in one host were 15% off, with the right sign in all 61 that were over 3%. Ten of those stretches have only a harmonic value, which was 5% too high on average. With the same anharmonic shifts, HSE06 was about 4% off (mostly too high), PBEsol 6% (mostly too low) and RPBE 3%."], "members": [{"member": "4H-SiC", "note": "In r²SCAN it lies 235% above the host's phonon bands. The light atom with the largest share is H (94%), which is nearest to C at 1.08 Å and Mg at 1.74 Å. A small gap between its levels may soften it.", "r²SCAN": 3200.0, "HSE06": 3215.0, "RPBE": 3020.0}, {"member": "β-Si₃N₄", "note": "In r²SCAN it lies 195% above the host's phonon bands. The light atom with the largest share is H (94%), which is nearest to N at 1.03 Å and Mg at 2.11 Å.", "r²SCAN": 3303.0, "HSE06": 3359.0, "PBEsol": 3204.0, "RPBE": 3266.0}], "agreement": {"margin": 10.0, "all methods": {"on_each_member's_sign": {"agree": 2, "disagree": 0}, "on_each_pair's_order": {"agree": 1, "disagree": 0}}, "HSE06 against r²SCAN": {"on_each_member's_sign": {"agree": 2, "disagree": 0}, "on_each_pair's_order": {"agree": 1, "disagree": 0}, "mean_difference": 35.5, "mean_absolute_difference_as_percent_of_the_mean_size": 1.1, "mean_absolute_difference_in_changes_between_members_as_percent_of_their_mean_size": 39.8}, "RPBE against r²SCAN": {"on_each_member's_sign": {"agree": 2, "disagree": 0}, "on_each_pair's_order": {"agree": 1, "disagree": 0}, "mean_difference": -108.0, "mean_absolute_difference_as_percent_of_the_mean_size": 3.3, "mean_absolute_difference_in_changes_between_members_as_percent_of_their_mean_size": 138.8}}}]}